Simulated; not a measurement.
{"material": "Immm Nb₃B₄(011) on R-3m CdCN₂(01-12)", "family": "metals on semiconductors and insulators", "design": {"substrate": "CdCN2", "film": "Nb3B4", "fit": 1}, "method": "One abrupt interface between two stoichiometric slabs in vacuum, at 0 K, with the film strained to the substrate. Indices are on the axes of each space group's standard setting. Each crystal was relaxed beforehand in r²SCAN+rVV10 in VASP. The learned potential PET-MAD ranked its faces and endings, and with D3 chose the arrangement, and but for magnetic metals and some other magnets set the film's thinning and inner displacements and each slab's far face, which DFT holds as they are. r²SCAN+rVV10 in our DFT code (PAW, 480 eV, dipole correction) relaxed up to 6 Å on each side of the interface, and the same atoms of each slab alone, for up to three pairs of endings. The values are those of the pair with the highest work of separation less the cost of its two cuts, which is the potential's less what the bare slabs gain in DFT. Band edges are those of the unstrained bulk crystals in HSE06, plus any spin–orbit shift from r²SCAN in VASP, lined up by the atoms' potentials in each slab's middle, and followed to the interface along any field there.", "check_against_measurements": {"summary": "The barriers were compared with published measurements on 249 pairs, whatever face was measured and with a pair's two barriers related by its measured gap, and were 0.45 eV off for electrons and 0.53 for holes (root mean square), with the largest misses on wide gaps. Their differences between two substrates under one metal beat predicting none, though for electrons only narrowly without the gaps of over 5 eV, but those between two metals on one substrate didn't: they were 0.44 eV off against 0.38, though 70% of those measured at 0.2 eV or more had the right sign. The works were compared with those of 62 pairs, mostly from liquid drops on ceramics or glass and then raised by 28% (the median by which the solid metals' calculated surface energies exceed their liquids' measured surface tensions), and were 0.76 J/m² too high on average, most of all on nitrides, SiC and diamond, and their differences were worse than predicting none (1.04 against 0.54 J/m²). The dipole is unchecked. Where two metals' barriers were calculated to differ by 0.65 eV or more, the measured difference was typically a third of that, so a ranking of metals is the calculation's, and may not hold in real contacts. The 25 electron barriers that were calculated at 0.6 eV or less, with 1.5 eV or more for holes, were 0.5 eV too low on average. About a fifth of the library was added after this comparison: most of its magnets, ordered alloys and semimetals, every crystal of over 24 atoms, and those with Pr, Nd or a noble gas. Eleven electron barriers with those metals, seven of them Cr's, were then 0.77 eV off, or 0.43 without Cr on BN, which was 2.2 eV too low. Three more were stopped unfinished.", "properties": {"electron barrier": {"bar": "missed, with an error in a change of substrate of 0.63 eV, against a bar of 0.40 and 1.31 for predicting no change", "least_change_taken_as_resolved": "0.65 eV"}, "hole barrier": {"bar": "missed, with an error in a change of substrate of 0.80 eV, against a bar of 0.40 and 1.71 for predicting no change", "least_change_taken_as_resolved": "0.8 eV"}}, "failed": {"a barrier's change between two metals on one substrate": "an error of 0.44 eV, against a bar of 0.40 and 0.38 for predicting no change", "work of separation": "an error in a change of 1.04 J/m², against a bar of 0.45 and 0.54 for predicting no change"}}, "known_limit": "Against measurements of liquid metals on crystals with a gap, this method's works of separation did worse than predicting no change. They are those of ideal, clean faces, and can be many times the measured ones, above all on diamond, SiC and nitrides. Our DFT code often warns that a k-mesh, which is shifted off Γ, lacks the crystal's symmetry. For 107 bulk crystals with that warning, the HSE06 gaps were within 0.1 eV of VASP's. Its effect on the slabs is untested.", "warnings": ["Nothing tests how far the two crystals would react in time, or whether this interface could be grown. Other faces, endings or oxygen contents can give very different values."], "caution": "Some of these results are doubtful; see the notes after them.", "substrate": {"formula": "CdCN2", "space_group": "R-3m", "lattice_lengths_A": [3.533, 3.533, 14.586], "face": "(01-12)", "cells_in_the_ending": 1, "outer_planes_before_relaxing": "N, CdC at 0.5 Å, N at 1.0 Å, N at 2.8 Å", "on_the_relaxed_bare_face": "each element's outermost atom lies at a depth of 0.0 Å for N, 0.3 Å for C and 0.4 Å for Cd", "hse06_gap_eV": 3.6, "r2scan_rvv10_gap_without_spin_orbit_coupling_eV": 2.73, "spin_orbit_coupling_included": true, "bare_ionisation_energy_eV": 5.7, "bare_electron_affinity_eV": 2.1}, "film": {"formula": "Nb3B4", "space_group": "Immm", "lattice_lengths_A": [3.141, 3.298, 14.069], "face": "(011)", "cells_in_the_ending": 1, "outer_planes_before_relaxing": "Nb, Nb at 0.6 Å, Nb at 1.2 Å, B₂ at 1.9 Å", "on_the_relaxed_bare_face": "each element's outermost atom lies at a depth of 0.0 Å for Nb and 1.7 Å for B", "note": "The lattice lengths are the unstrained crystal's, and the bare levels the strained film's.", "bare_work_function_eV": 4.17}, "fit": "4 cells of Nb₃B₄(011) on 5 of CdCN₂(01-12), with [100] along [20-2-1], in 93.1 Å² and 252 atoms; the film is strained by +2.4% and +0.2% in the plane and −0.5% along its normal", "values": {"electron_barrier_eV": 1.6, "hole_barrier_eV": 2.0, "work_of_separation_J_per_m2": 2.65, "shortest_distance_across_A": 2.17, "interface_dipole_eV": 0.46}, "standard_errors": {}, "definitions": {"electron_barrier_eV": "The substrate's conduction edge less the Fermi level.", "hole_barrier_eV": "The Fermi level less the substrate's valence edge.", "work_of_separation_J_per_m2": "The energy to part the interface into two relaxed slabs, with the film still strained.", "shortest_distance_across_A": "The shortest distance between an atom of the substrate and one of the film.", "interface_dipole_eV": "How far joining raises the film's levels against the substrate's, from where a common vacuum level puts them."}, "search": ["the learned potential PET-MAD, with D3's dispersion, relaxed 48 placings of 3 pairs of endings, and has a work of separation of 3.00 J/m² for this one", "CdCN₂ ends, before relaxing and in one cell of its face, in N, CdC at 0.5 Å, N at 1.0 Å, N at 2.8 Å", "Nb₃B₄ ends, before relaxing and in one cell of its face, in Nb, Nb at 0.6 Å, Nb at 1.2 Å, B₂ at 1.9 Å"], "other_endings": ["in the same DFT with Nb₃B₄ ending in B₂, Nb at 0.8 Å, Nb at 1.4 Å, Nb at 2.0 Å, which ranks 0.77 J/m² behind: electron barrier 1.60 eV, hole barrier 2.00 eV, dipole +0.72 eV and work of separation 1.96 J/m², with a bare work function of 4.42 eV for Nb₃B₄ and B–N nearest across (its joined cell's furthest atom, of N, moved 1.97 Å; less sure, for a rearranged joined cell and the start of a reaction or of mixing)"], "bonding": "shortest distance across 2.17 Å (Nb–N, the film's atom first); contacts within 1.17 times their covalent radii and 0.7 Å of both atoms' shortest: Nb–N 17.2 per nm² at 2.17–2.64 Å, Nb–C 2.1 per nm² at 2.73–2.78 Å", "structure": {"cell_A": [[3.533, 5.273, 0.0], [-10.599, 10.545, 0.0], [0.0, 0.0, 44.8]], "symbols": "N Cd C N N Cd C N N Cd C N N Cd C N N Cd C N N Cd C N N Cd C N N Cd C N N Cd C N N Cd C N N Cd C N N Cd C N N Cd C N N Cd C N N Cd C N N Cd C N N Cd C N N Cd C N N Cd C N N Cd C N N Cd C N N Cd C N N Cd C N N Cd C N N Cd C N N Cd C N N Cd C N N Cd C N N Cd C N N Cd C N N Cd C N N Cd C N N Cd C N N Cd C N N Cd C N B B B B Nb Nb Nb B B B B Nb Nb Nb B B B B Nb Nb Nb B B B B Nb Nb Nb B B B B Nb Nb Nb B B B B Nb Nb Nb B B B B Nb Nb Nb B B B B Nb Nb Nb B B B B Nb Nb Nb B B B B Nb Nb Nb B B B B Nb Nb Nb B B B B Nb Nb Nb B B B B Nb Nb Nb B B B B Nb Nb Nb B B B B Nb Nb Nb B B B B Nb Nb Nb", "substrate_atoms": 140, "positions_from_the_learned_potential_A": [[-5.3, 12.42, 6.73], [-7.06, 13.82, 7.13], [-5.3, 11.25, 7.04], [-8.83, 10.06, 7.38], [-7.07, 8.4, 9.48], [-8.83, 9.89, 9.82], [-7.07, 12.52, 9.89], [-7.06, 11.37, 10.29], [-8.83, 9.58, 12.18], [-7.07, 11.08, 12.65], [-5.3, 13.72, 12.65], [-5.3, 12.59, 13.13], [-3.53, 10.76, 15.0], [-5.3, 12.27, 15.47], [-7.07, 14.9, 15.47], [-7.07, 13.77, 15.95], [-5.3, 11.95, 17.82], [-7.07, 13.45, 18.29], [-5.3, 10.81, 18.29], [-8.83, 9.68, 18.77], [-7.01, 7.78, 20.66], [-8.78, 9.42, 21.04], [-7.04, 12.02, 21.16], [-6.97, 10.93, 21.75], [-5.32, 13.61, 23.01], [-6.62, 11.3, 24.02], [-8.46, 8.56, 24.1], [-8.18, 8.73, 25.33], [-1.76, 7.15, 6.73], [-3.53, 8.54, 7.13], [-1.76, 5.98, 7.04], [-1.76, 10.06, 7.38], [-0.0, 8.4, 9.48], [-1.77, 9.89, 9.82], [-3.53, 7.25, 9.89], [-3.53, 6.09, 10.29], [-1.77, 9.58, 12.18], [-3.53, 5.81, 12.65], [-1.77, 8.45, 12.65], [-1.77, 7.31, 13.13], [-0.0, 5.49, 15.0], [-1.77, 6.99, 15.47], [-3.53, 9.63, 15.47], [-3.53, 8.5, 15.95], [-1.77, 6.68, 17.82], [-3.53, 8.18, 18.29], [-1.77, 5.54, 18.29], [-1.77, 9.68, 18.77], [0.04, 7.72, 20.61], [-1.81, 9.46, 20.99], [-3.58, 6.69, 21.06], [-3.51, 5.57, 21.6], [-1.89, 8.23, 22.8], [-3.56, 5.75, 23.82], [-1.48, 8.17, 23.9], [-1.15, 8.08, 25.12], [-5.3, 7.15, 6.73], [-7.06, 8.54, 7.13], [-5.3, 5.98, 7.04], [-5.3, 10.06, 7.38], [-3.53, 8.4, 9.48], [-5.3, 9.89, 9.82], [-7.07, 7.25, 9.89], [-3.53, 11.37, 10.29], [-5.3, 9.58, 12.18], [-3.53, 11.08, 12.65], [-5.3, 8.45, 12.65], [-5.3, 7.31, 13.13], [-3.53, 5.49, 15.0], [-5.3, 6.99, 15.47], [-7.07, 9.63, 15.47], [-7.07, 8.5, 15.95], [-5.3, 6.68, 17.82], [-7.07, 8.18, 18.29], [-5.3, 5.54, 18.29], [-5.3, 9.68, 18.77], [-3.67, 7.78, 20.54], [-5.27, 9.4, 21.15], [-3.48, 12.01, 21.29], [-3.48, 10.94, 21.92], [-5.31, 8.65, 23.37], [-3.18, 11.03, 24.34], [-5.16, 8.59, 24.55], [-5.05, 8.56, 25.82], [-8.83, 12.42, 6.73], [0.0, 3.27, 7.13], [-8.83, 11.25, 7.04], [1.77, 4.78, 7.38], [-7.07, 13.68, 9.48], [1.77, 4.62, 9.82], [-0.0, 1.98, 9.89], [0.0, 0.82, 10.29], [1.77, 4.31, 12.18], [0.0, 0.54, 12.65], [1.77, 3.17, 12.65], [-8.83, 12.59, 13.13], [-7.07, 10.76, 15.0], [-8.83, 12.27, 15.47], [0.0, 4.36, 15.47], [0.0, 3.22, 15.95], [-8.83, 11.95, 17.82], [0.0, 2.91, 18.29], [-8.83, 10.81, 18.29], [1.77, 4.41, 18.77], [-7.12, 13.1, 20.6], [1.78, 4.25, 21.04], [0.05, 1.49, 21.13], [0.1, 0.41, 21.74], [1.55, 3.34, 23.08], [-9.86, 11.56, 23.85], [1.99, 3.64, 24.15], [2.43, 3.92, 25.29], [-1.76, 1.88, 6.73], [0.0, 8.54, 7.13], [1.77, 5.98, 7.04], [-1.76, 4.78, 7.38], [-0.0, 3.13, 9.48], [-1.77, 4.62, 9.82], [-0.0, 7.25, 9.89], [0.0, 6.09, 10.29], [-1.77, 4.31, 12.18], [0.0, 5.81, 12.65], [-1.77, 3.17, 12.65], [-1.77, 2.04, 13.13], [-0.0, 0.22, 15.0], [1.77, 6.99, 15.47], [-3.53, 4.36, 15.47], [0.0, 8.5, 15.95], [1.77, 6.68, 17.82], [-0.0, 8.18, 18.29], [1.77, 5.54, 18.29], [-1.77, 4.41, 18.77], [-0.01, 2.56, 20.56], [-1.75, 4.05, 21.1], [-0.02, 6.69, 21.25], [-0.06, 5.62, 21.89], [-1.71, 2.99, 23.2], [-0.22, 5.45, 24.22], [-1.68, 2.83, 24.37], [-1.67, 2.7, 25.64], [-7.76, 10.36, 38.07], [-9.36, 9.51, 38.04], [3.35, 5.17, 37.66], [-0.01, 1.66, 37.34], [-2.33, 3.11, 36.96], [-8.87, 11.07, 36.2], [2.22, 5.87, 35.74], [-6.97, 9.85, 35.14], [-8.65, 9.05, 34.92], [-6.64, 15.31, 34.47], [0.51, 1.32, 34.25], [-1.64, 2.68, 33.7], [-8.21, 10.65, 33.1], [2.88, 5.46, 32.51], [0.71, 6.81, 31.93], [-8.02, 8.64, 31.71], [-9.52, 9.61, 31.29], [-9.42, 11.43, 31.08], [-0.99, 2.26, 30.48], [-7.55, 10.23, 29.91], [-7.09, 15.58, 29.28], [1.4, 6.38, 28.67], [-2.08, 2.94, 28.51], [-8.85, 9.18, 28.15], [-8.76, 11.01, 27.93], [-0.35, 1.86, 27.2], [-5.19, 12.47, 26.83], [-9.9, 9.88, 26.25], [-2.46, 5.09, 38.07], [-4.06, 4.24, 38.04], [-1.95, 10.44, 37.66], [-5.31, 6.93, 37.34], [-7.63, 8.38, 36.96], [-3.57, 5.8, 36.2], [-3.08, 11.14, 35.74], [-1.67, 4.58, 35.14], [-3.36, 3.77, 34.92], [-1.34, 10.03, 34.47], [-4.79, 6.59, 34.25], [-6.94, 7.95, 33.7], [-2.91, 5.38, 33.1], [-2.41, 10.73, 32.51], [-4.59, 12.08, 31.93], [-2.72, 3.37, 31.71], [-4.21, 4.33, 31.3], [-4.11, 6.16, 31.09], [-6.29, 7.53, 30.51], [-2.25, 4.96, 29.89], [-1.78, 10.31, 29.32], [-3.93, 11.66, 28.72], [-7.37, 8.21, 28.52], [-3.58, 3.93, 28.13], [-3.47, 5.75, 27.92], [-5.65, 7.12, 27.35], [0.08, 7.24, 26.77], [-1.16, 9.93, 26.25], [-5.99, 13.0, 38.07], [-7.6, 12.14, 38.04], [1.58, 2.53, 37.66], [1.76, 4.3, 37.34], [-0.56, 5.75, 36.96], [-7.1, 13.71, 36.2], [0.46, 3.24, 35.74], [-5.21, 12.49, 35.14], [-6.89, 11.68, 34.92], [-8.41, 12.67, 34.47], [2.28, 3.95, 34.25], [0.13, 5.31, 33.7], [-6.44, 13.29, 33.1], [1.12, 2.82, 32.51], [-1.05, 4.17, 31.93], [-6.26, 11.28, 31.71], [-7.75, 12.25, 31.29], [-7.65, 14.07, 31.07], [0.78, 4.9, 30.48], [-5.79, 12.86, 29.89], [-8.85, 12.96, 29.28], [-0.37, 3.75, 28.66], [-0.29, 5.59, 28.47], [-7.09, 11.8, 28.12], [-7.0, 13.63, 27.92], [1.42, 4.49, 27.25], [-6.93, 9.79, 26.79], [-8.19, 12.47, 26.23], [-0.69, 7.73, 38.07], [-2.3, 6.87, 38.04], [-3.72, 7.8, 37.66], [-3.54, 9.57, 37.34], [-5.86, 11.02, 36.96], [-1.8, 8.44, 36.2], [-4.84, 8.51, 35.74], [0.09, 7.22, 35.14], [-1.59, 6.41, 34.92], [-3.11, 7.4, 34.47], [-3.02, 9.23, 34.25], [-5.17, 10.58, 33.7], [-1.14, 8.02, 33.1], [-4.18, 8.09, 32.51], [-6.35, 9.45, 31.93], [-0.96, 6.01, 31.71], [-2.45, 6.97, 31.3], [-2.35, 8.79, 31.09], [-4.52, 10.17, 30.51], [-0.48, 7.59, 29.89], [-3.56, 7.68, 29.3], [-5.68, 9.04, 28.74], [-5.59, 10.84, 28.52], [-1.82, 6.58, 28.13], [-1.72, 8.39, 27.94], [-3.88, 9.79, 27.26], [-1.68, 4.58, 26.82], [-2.89, 7.26, 26.25]], "relaxed_positions_A": [[-5.3, 12.42, 6.73], [-7.06, 13.82, 7.13], [-5.3, 11.25, 7.04], [-8.83, 10.06, 7.38], [-7.07, 8.4, 9.48], [-8.83, 9.89, 9.82], [-7.07, 12.52, 9.89], [-7.06, 11.37, 10.29], [-8.83, 9.58, 12.18], [-7.07, 11.08, 12.65], [-5.3, 13.72, 12.65], [-5.3, 12.59, 13.13], [-3.53, 10.76, 15.0], [-5.3, 12.27, 15.47], [-7.07, 14.9, 15.47], [-7.07, 13.77, 15.95], [-5.3, 11.95, 17.82], [-7.07, 13.45, 18.29], [-5.3, 10.81, 18.29], [-8.83, 9.68, 18.77], [-7.02, 7.77, 20.61], [-8.78, 9.35, 21.09], [-7.06, 11.99, 21.1], [-7.01, 10.9, 21.7], [-5.3, 13.48, 23.02], [-6.6, 11.38, 24.0], [-8.45, 8.53, 24.11], [-8.15, 8.78, 25.3], [-1.76, 7.15, 6.73], [-3.53, 8.54, 7.13], [-1.76, 5.98, 7.04], [-1.76, 10.06, 7.38], [-0.0, 8.4, 9.48], [-1.77, 9.89, 9.82], [-3.53, 7.25, 9.89], [-3.53, 6.09, 10.29], [-1.77, 9.58, 12.18], [-3.53, 5.81, 12.65], [-1.77, 8.45, 12.65], [-1.77, 7.31, 13.13], [0.0, 5.49, 15.0], [-1.77, 6.99, 15.47], [-3.53, 9.63, 15.47], [-3.53, 8.5, 15.95], [-1.77, 6.68, 17.82], [-3.53, 8.18, 18.29], [-1.77, 5.54, 18.29], [-1.77, 9.68, 18.77], [0.01, 7.7, 20.61], [-1.82, 9.35, 21.05], [-3.6, 6.62, 21.01], [-3.54, 5.5, 21.57], [-2.07, 8.08, 22.85], [-3.59, 5.8, 23.8], [-1.56, 8.13, 23.93], [-1.08, 8.15, 25.1], [-5.3, 7.15, 6.73], [-7.06, 8.54, 7.13], [-5.3, 5.98, 7.04], [-5.3, 10.06, 7.38], [-3.53, 8.4, 9.48], [-5.3, 9.89, 9.82], [-7.07, 7.25, 9.89], [-3.53, 11.37, 10.29], [-5.3, 9.58, 12.18], [-3.53, 11.08, 12.65], [-5.3, 8.45, 12.65], [-5.3, 7.31, 13.13], [-3.53, 5.49, 15.0], [-5.3, 6.99, 15.47], [-7.07, 9.63, 15.47], [-7.07, 8.5, 15.95], [-5.3, 6.68, 17.82], [-7.07, 8.18, 18.29], [-5.3, 5.54, 18.29], [-5.3, 9.68, 18.77], [-3.67, 7.72, 20.51], [-5.28, 9.35, 21.18], [-3.5, 11.96, 21.19], [-3.51, 10.88, 21.8], [-5.32, 8.57, 23.36], [-3.11, 11.01, 24.29], [-5.19, 8.62, 24.54], [-5.08, 8.64, 25.81], [-8.83, 12.42, 6.73], [0.0, 3.27, 7.13], [-8.83, 11.25, 7.04], [1.77, 4.78, 7.38], [-7.07, 13.68, 9.48], [1.77, 4.62, 9.82], [-0.0, 1.98, 9.89], [0.0, 0.82, 10.29], [1.77, 4.31, 12.18], [0.0, 0.54, 12.65], [1.77, 3.17, 12.65], [-8.83, 12.59, 13.13], [-7.07, 10.76, 15.0], [-8.83, 12.27, 15.47], [0.0, 4.36, 15.47], [0.0, 3.22, 15.95], [-8.83, 11.95, 17.82], [0.0, 2.91, 18.29], [-8.83, 10.81, 18.29], [1.77, 4.41, 18.77], [-7.11, 13.08, 20.56], [1.78, 4.19, 21.07], [0.04, 1.46, 21.08], [0.1, 0.38, 21.7], [1.54, 3.24, 23.07], [-9.77, 11.57, 23.81], [1.99, 3.65, 24.11], [2.41, 4.02, 25.23], [-1.76, 1.88, 6.73], [0.0, 8.54, 7.13], [1.77, 5.98, 7.04], [-1.76, 4.78, 7.38], [-0.0, 3.13, 9.48], [-1.77, 4.62, 9.82], [-0.0, 7.25, 9.89], [0.0, 6.09, 10.29], [-1.77, 4.31, 12.18], [0.0, 5.81, 12.65], [-1.77, 3.17, 12.65], [-1.77, 2.04, 13.13], [0.0, 0.22, 15.0], [1.77, 6.99, 15.47], [-3.53, 4.36, 15.47], [0.0, 8.5, 15.95], [1.77, 6.68, 17.82], [0.0, 8.18, 18.29], [1.77, 5.54, 18.29], [-1.77, 4.41, 18.77], [-0.02, 2.54, 20.54], [-1.77, 3.99, 21.16], [-0.04, 6.65, 21.23], [-0.08, 5.57, 21.85], [-1.69, 2.86, 23.21], [-0.32, 5.45, 24.21], [-1.67, 2.77, 24.39], [-1.65, 2.69, 25.66], [-7.73, 10.41, 38.07], [-9.33, 9.55, 38.03], [3.38, 5.21, 37.65], [0.02, 1.7, 37.33], [-2.3, 3.15, 36.96], [-8.83, 11.12, 36.19], [2.26, 5.91, 35.73], [-6.94, 9.9, 35.13], [-8.62, 9.09, 34.91], [-6.61, 15.35, 34.47], [0.54, 1.36, 34.25], [-1.6, 2.72, 33.69], [-8.18, 10.69, 33.1], [2.92, 5.5, 32.5], [0.75, 6.85, 31.92], [-7.99, 8.68, 31.7], [-9.49, 9.65, 31.29], [-9.4, 11.48, 31.08], [-0.96, 2.3, 30.48], [-7.54, 10.28, 29.91], [-7.07, 15.63, 29.29], [1.43, 6.43, 28.67], [-2.05, 3.0, 28.52], [-8.84, 9.24, 28.15], [-8.78, 11.07, 27.92], [-0.29, 1.9, 27.24], [-5.19, 12.55, 26.86], [-9.9, 9.91, 26.23], [-2.43, 5.13, 38.07], [-4.03, 4.28, 38.03], [-1.92, 10.48, 37.65], [-5.28, 6.97, 37.33], [-7.59, 8.43, 36.96], [-3.54, 5.84, 36.19], [-3.04, 11.19, 35.73], [-1.64, 4.62, 35.13], [-3.32, 3.82, 34.91], [-1.31, 10.08, 34.47], [-4.76, 6.63, 34.25], [-6.9, 7.99, 33.69], [-2.88, 5.42, 33.1], [-2.38, 10.77, 32.5], [-4.55, 12.12, 31.92], [-2.69, 3.41, 31.7], [-4.18, 4.38, 31.3], [-4.09, 6.2, 31.09], [-6.26, 7.58, 30.5], [-2.23, 5.01, 29.88], [-1.76, 10.36, 29.33], [-3.91, 11.72, 28.72], [-7.36, 8.27, 28.52], [-3.55, 3.98, 28.12], [-3.46, 5.8, 27.91], [-5.59, 7.16, 27.38], [0.08, 7.31, 26.77], [-1.17, 9.99, 26.25], [-5.96, 13.04, 38.07], [-7.56, 12.19, 38.03], [1.61, 2.57, 37.65], [1.79, 4.34, 37.33], [-0.53, 5.79, 36.96], [-7.07, 13.75, 36.19], [0.49, 3.28, 35.73], [-5.17, 12.53, 35.13], [-6.85, 11.72, 34.91], [-8.37, 12.71, 34.47], [2.31, 4.0, 34.25], [0.16, 5.35, 33.69], [-6.41, 13.33, 33.1], [1.15, 2.86, 32.5], [-1.02, 4.22, 31.92], [-6.22, 11.32, 31.7], [-7.72, 12.29, 31.29], [-7.64, 14.12, 31.08], [0.8, 4.94, 30.48], [-5.77, 12.91, 29.9], [-8.83, 13.0, 29.29], [-0.35, 3.8, 28.66], [-0.27, 5.63, 28.45], [-7.07, 11.86, 28.11], [-7.0, 13.68, 27.92], [1.52, 4.48, 27.26], [-6.91, 9.86, 26.77], [-8.19, 12.53, 26.23], [-0.66, 7.77, 38.07], [-2.26, 6.91, 38.03], [-3.69, 7.84, 37.65], [-3.51, 9.61, 37.33], [-5.83, 11.06, 36.96], [-1.77, 8.48, 36.19], [-4.81, 8.55, 35.73], [0.13, 7.26, 35.13], [-1.56, 6.45, 34.91], [-3.07, 7.44, 34.47], [-2.99, 9.27, 34.25], [-5.14, 10.63, 33.69], [-1.11, 8.06, 33.1], [-4.15, 8.13, 32.5], [-6.32, 9.49, 31.92], [-0.92, 6.05, 31.7], [-2.42, 7.02, 31.3], [-2.33, 8.84, 31.09], [-4.48, 10.21, 30.5], [-0.47, 7.64, 29.89], [-3.54, 7.74, 29.31], [-5.67, 9.1, 28.74], [-5.58, 10.9, 28.53], [-1.8, 6.62, 28.12], [-1.7, 8.45, 27.95], [-3.84, 9.82, 27.28], [-1.67, 4.62, 26.8], [-2.85, 7.31, 26.25]], "largest_force_eV_per_A": 0.067}, "notes_on_the_results": {"warnings": ["The joined cell has rearranged, moving an atom of N in CdCN₂ by 2.7 Å, and another search could end elsewhere.", "The crystals have begun to react or mix, and the values include that. These atoms have lost at least half of their shortest bonds to their own crystal, and are bonded to the other: 5 Cd of CdCN₂ (from N to Nb)."]}, "run_times": ["structure search with the learned potential PET-MAD and D3 (252 atoms): 1,151 s on 16 vCPUs (AMD EPYC).", "r²SCAN+rVV10 potentials and edges of a bulk crystal in our DFT code (4 atoms): 4 s on 16 vCPUs (AMD EPYC).", "HSE06 band edges of a bulk crystal in our DFT code (4 atoms): 6 s on 16 vCPUs (AMD EPYC).", "r²SCAN+rVV10 relaxation of a slab in our DFT code, 5 runs (112 to 252 atoms): 146 to 2,092 s each on 16 vCPUs (AMD EPYC, Intel Xeon).", "r²SCAN+rVV10 single point of a slab in our DFT code, 5 runs (112 to 252 atoms): 70 to 383 s each on 16 vCPUs (AMD EPYC)."]}